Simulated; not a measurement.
{"formula": "BiInSe", "space_group": "Pnma", "property": "band gap", "method": {"name": "HSE06, without phonons or spin–orbit coupling, but for the values that name the coupling", "program": "dft", "known_error": "In our tests on 56 compounds of Tl, Pb or Bi, HSE06 without spin–orbit coupling missed the measured gap by 0.5 eV on average, and was usually too wide."}, "notes": ["HSE06's band edges were sought on its k-mesh, at points where the ground state's bands lie at or near their edges, and where its own levels pointed to a narrower gap. So a place that symmetry doesn't fix is usually taken from those bands, and is only rough.", "The change that spin–orbit coupling makes to the gap is from HSE06 made self-consistent with it.", "The gap with the coupling is the one to compare with measurement.", "In our tests on 16 gaps under 4 eV, HSE06 with the coupling was 0.2 eV narrower than measured on average, and it can be 1 eV narrower in an ionic crystal.", "Coordinates of k are in the reciprocal axes of the conventional cell.", "The remaining notes are on the crystal's structure and ground state.", "The ground state's two gaps alone don't show whether spin–orbit coupling has inverted the bands."], "caution": "Some of these results are doubtful; see the notes after them.", "structure": {"cell": {"a": 17.148, "b": 4.23, "c": 5.072}, "sites": [["Bi", "4c", 0.0339, 0.25, 0.1787], ["In", "4c", 0.1736, 0.25, 0.8631], ["Se", "4c", 0.3196, 0.25, 0.0341]], "relaxed_in": "r²SCAN+rVV10", "starting_structure": "a guess, made by putting other elements into another crystal's structure, and relaxing or resizing it with learned potentials"}, "values": {"band_gap_eV": 1.03, "gap_type": "indirect", "valence_top_at": "near k = (0.33, 0, 0.33)", "conduction_bottom_at": "near k = (0.04, 0, 0.21)", "least_direct_gap_eV": 1.15, "least_direct_gap_at": "near k = (0.04, 0, 0.21)", "band_gap_with_spin_orbit_eV": 0.47, "least_direct_gap_with_spin_orbit_eV": 0.57}, "ground_state": {"method": "r²SCAN+rVV10", "program": "dft", "energy_above_hull_meV_per_atom": 0, "band_gap_eV": 0.84, "band_gap_with_spin_orbit_eV": 0.38, "magnetic_order": "none"}, "notes_on_the_results": {"notes": ["At their nearest, the two edges' k-points lie 0.19 Å⁻¹ apart.", "In so narrow a gap the coupling may have inverted the bands, which this calculation doesn't check."]}, "run_times": {"this_property": ["HSE06 single point with band energies, 3 runs (12 atoms): from 43 s (30 k-points, bands at 6 k-points) to 57 s (50 k-points, bands at 8 k-points) on 16 vCPUs (AMD EPYC), summing to 2.5 min.", "HSE06+SOC single point with band energies (12 atoms, 30 k-points, bands at 4 k-points): 5.3 min on 16 vCPUs (AMD EPYC).", "Together these used 2.1 vCPU-hours."]}}